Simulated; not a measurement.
{"series": "Selective deposition: Ru(EtCp)₂ [bis(ethylcyclopentadienyl)ruthenium] on a layer of Hhfac [hexafluoroacetylacetone (enol)] on each surface", "what_changes": "the surface", "about": "These values are gathered from the members' own records, and the series may have further members that aren't given here. A pair of members is compared in the methods that have both. The methods disagree on it if two put it in opposite orders, each by more than any stated margin, and it's otherwise too close to tell if one is within that margin. Signs are counted likewise. A percentage is null where the mean size is within the margin. Agreement between methods doesn't show that they're right.", "quantities": [{"quantity": "the whole precursor's adsorption energy on the full layer, in eV", "methods_and_checks": ["Plane-wave PAW DFT on slabs in the DFT code. Learned potentials proposed the structures, r²SCAN+rVV10 converged them, and any other method is a single point on those. Energies have no zero-point terms. Each member has the fastest of its searched reactions, by transition-state theory at 250 °C and 10 Pa, so the sort can change along the series. A product can fall back until its by-product leaves, or until a further step uses it up, which is assumed to take a second. An H atom that splits off an arriving molecule on a metal is assumed not to return. The layer is one packing in a small periodic cell, on an ideal slab, and a missing molecule repeats in every cell. A real layer has a range of gaps, and boundaries and dirt, and can spread aside to make room. A co-reactant can also change it, as by hydrolysing a silane's remaining ligands. So these numbers don't say whether a real film grows. No barrier in a layer has been checked against a measurement. Forty cases on layers were searched again, from another seed and with twice the effort. In r²SCAN+rVV10, 76 bound states moved by 0.06 eV on average (5% of the binding), and three were lower by 0.2 to 0.9 eV. 126 reactions' tops moved by 0.15 eV (13% of their mean distance from the gas's level): 12 were lower by 0.2 to 1.3 eV, and 14 higher by 0.2 to 1.0. So the fastest rate at 250 °C moved over a hundredfold on 17 of 75 faces. Both searches share their potentials and their rules for sites, and can miss the same path. These are calculated steps on ideal slabs, and no forecast of whether or where a film grows, even where the methods agree. A rule that we built on such steps called 22 of 50 published cases of selective deposition rightly (44%), where always saying “no selectivity” gets 25."], "members": [{"member": "amorphous Si₃N₄ with 4.3 NH₂ and 4.3 NH per nm²", "r²SCAN+rVV10": -0.71, "rev-vdW-DF2": -0.57, "optB88-vdW": -0.9, "HSE06-D3(BJ)": -0.58}, {"member": "bare Cu(111)", "r²SCAN+rVV10": -0.7, "rev-vdW-DF2": -0.44, "optB88-vdW": -0.78}, {"member": "bare Ru(0001)", "r²SCAN+rVV10": -0.74, "rev-vdW-DF2": -0.62, "optB88-vdW": -0.92}, {"member": "bare TiN(100)", "r²SCAN+rVV10": -0.64, "rev-vdW-DF2": -0.51, "optB88-vdW": -0.85}], "agreement": {"margin": 0.1, "all methods": {"on_each_member's_sign": {"agree": 4, "disagree": 0}, "on_each_pair's_order": {"agree": 0, "disagree": 0, "too_close_to_tell": 6}}, "rev-vdW-DF2 against r²SCAN+rVV10": {"on_each_member's_sign": {"agree": 4, "disagree": 0}, "on_each_pair's_order": {"agree": 0, "disagree": 0, "too_close_to_tell": 6}, "mean_difference": 0.162, "mean_absolute_difference_as_percent_of_the_mean_size": 23.3, "mean_absolute_difference_in_changes_between_members_as_percent_of_their_mean_size": null}, "optB88-vdW against r²SCAN+rVV10": {"on_each_member's_sign": {"agree": 4, "disagree": 0}, "on_each_pair's_order": {"agree": 0, "disagree": 0, "too_close_to_tell": 6}, "mean_difference": -0.165, "mean_absolute_difference_as_percent_of_the_mean_size": 23.7, "mean_absolute_difference_in_changes_between_members_as_percent_of_their_mean_size": null}}}, {"quantity": "the energy of the fastest reaction's top on the full layer, from the reactants, in eV", "methods_and_checks": ["Plane-wave PAW DFT on slabs in the DFT code. Learned potentials proposed the structures, r²SCAN+rVV10 converged them, and any other method is a single point on those. Energies have no zero-point terms. Each member has the fastest of its searched reactions, by transition-state theory at 250 °C and 10 Pa, so the sort can change along the series. A product can fall back until its by-product leaves, or until a further step uses it up, which is assumed to take a second. An H atom that splits off an arriving molecule on a metal is assumed not to return. The layer is one packing in a small periodic cell, on an ideal slab, and a missing molecule repeats in every cell. A real layer has a range of gaps, and boundaries and dirt, and can spread aside to make room. A co-reactant can also change it, as by hydrolysing a silane's remaining ligands. So these numbers don't say whether a real film grows. No barrier in a layer has been checked against a measurement. Forty cases on layers were searched again, from another seed and with twice the effort. In r²SCAN+rVV10, 76 bound states moved by 0.06 eV on average (5% of the binding), and three were lower by 0.2 to 0.9 eV. 126 reactions' tops moved by 0.15 eV (13% of their mean distance from the gas's level): 12 were lower by 0.2 to 1.3 eV, and 14 higher by 0.2 to 1.0. So the fastest rate at 250 °C moved over a hundredfold on 17 of 75 faces. Both searches share their potentials and their rules for sites, and can miss the same path. These are calculated steps on ideal slabs, and no forecast of whether or where a film grows, even where the methods agree. A rule that we built on such steps called 22 of 50 published cases of selective deposition rightly (44%), where always saying “no selectivity” gets 25."], "members": [{"member": "amorphous Si₃N₄ with 4.3 NH₂ and 4.3 NH per nm²", "note": "N–H* + Ru(EtCp)₂ → N–Ru(EtCp)* + EtCpH.", "r²SCAN+rVV10": 2.53, "rev-vdW-DF2": 2.66, "optB88-vdW": 2.22, "HSE06-D3(BJ)": 2.89}, {"member": "bare Cu(111)", "note": "Ru(EtCp)₂ → C₁₄H₁₇Ru* + H*, by C–H scission. Somewhere on its path inhibitors have moved across the face, with no barrier calculated for that.", "r²SCAN+rVV10": 0.84, "rev-vdW-DF2": 1.22, "optB88-vdW": 0.89}, {"member": "bare Ru(0001)", "note": "Ru(EtCp)₂ → C₁₄H₁₇Ru* + H*, by C–H scission. Somewhere on its path inhibitors have moved across the face, with no barrier calculated for that.", "r²SCAN+rVV10": 0.27, "rev-vdW-DF2": 0.48, "optB88-vdW": 0.15}, {"member": "bare TiN(100)", "note": "Ru(EtCp)₂ → C₁₄H₁₇Ru* + H*, by C–H scission, on the face's metal atoms. Its top is a constrained structure, and no saddle.", "r²SCAN+rVV10": 2.44, "rev-vdW-DF2": 3.11, "optB88-vdW": 2.71}], "agreement": {"margin": 0.1, "all methods": {"on_each_member's_sign": {"agree": 4, "disagree": 0}, "on_each_pair's_order": {"agree": 5, "disagree": 0, "too_close_to_tell": 1}}, "rev-vdW-DF2 against r²SCAN+rVV10": {"on_each_member's_sign": {"agree": 4, "disagree": 0}, "on_each_pair's_order": {"agree": 5, "disagree": 0, "too_close_to_tell": 1}, "mean_difference": 0.348, "mean_absolute_difference_as_percent_of_the_mean_size": 22.9, "mean_absolute_difference_in_changes_between_members_as_percent_of_their_mean_size": 21.4}, "optB88-vdW against r²SCAN+rVV10": {"on_each_member's_sign": {"agree": 4, "disagree": 0}, "on_each_pair's_order": {"agree": 5, "disagree": 0, "too_close_to_tell": 1}, "mean_difference": -0.0275, "mean_absolute_difference_as_percent_of_the_mean_size": 12.3, "mean_absolute_difference_in_changes_between_members_as_percent_of_their_mean_size": 22.8}}}, {"quantity": "the whole precursor's adsorption energy on the layer with one molecule missing, in eV", "methods_and_checks": ["Plane-wave PAW DFT on slabs in the DFT code. Learned potentials proposed the structures, r²SCAN+rVV10 converged them, and any other method is a single point on those. Energies have no zero-point terms. Each member has the fastest of its searched reactions, by transition-state theory at 250 °C and 10 Pa, so the sort can change along the series. A product can fall back until its by-product leaves, or until a further step uses it up, which is assumed to take a second. An H atom that splits off an arriving molecule on a metal is assumed not to return. The layer is one packing in a small periodic cell, on an ideal slab, and a missing molecule repeats in every cell. A real layer has a range of gaps, and boundaries and dirt, and can spread aside to make room. A co-reactant can also change it, as by hydrolysing a silane's remaining ligands. So these numbers don't say whether a real film grows. No barrier in a layer has been checked against a measurement. Forty cases on layers were searched again, from another seed and with twice the effort. In r²SCAN+rVV10, 76 bound states moved by 0.06 eV on average (5% of the binding), and three were lower by 0.2 to 0.9 eV. 126 reactions' tops moved by 0.15 eV (13% of their mean distance from the gas's level): 12 were lower by 0.2 to 1.3 eV, and 14 higher by 0.2 to 1.0. So the fastest rate at 250 °C moved over a hundredfold on 17 of 75 faces. Both searches share their potentials and their rules for sites, and can miss the same path. These are calculated steps on ideal slabs, and no forecast of whether or where a film grows, even where the methods agree. A rule that we built on such steps called 22 of 50 published cases of selective deposition rightly (44%), where always saying “no selectivity” gets 25."], "members": [{"member": "amorphous Si₃N₄ with 4.3 NH₂ and 4.3 NH per nm²", "r²SCAN+rVV10": -1.23, "rev-vdW-DF2": -1.08, "optB88-vdW": -1.49, "HSE06-D3(BJ)": -1.27}, {"member": "bare Cu(111)", "r²SCAN+rVV10": -1.43, "rev-vdW-DF2": -1.1, "optB88-vdW": -1.51}, {"member": "bare Ru(0001)", "r²SCAN+rVV10": -1.37, "rev-vdW-DF2": -0.96, "optB88-vdW": -1.31}, {"member": "bare TiN(100)", "r²SCAN+rVV10": -0.68, "rev-vdW-DF2": -0.51, "optB88-vdW": -0.84}], "agreement": {"margin": 0.1, "all methods": {"on_each_member's_sign": {"agree": 4, "disagree": 0}, "on_each_pair's_order": {"agree": 3, "disagree": 1, "too_close_to_tell": 2}}, "rev-vdW-DF2 against r²SCAN+rVV10": {"on_each_member's_sign": {"agree": 4, "disagree": 0}, "on_each_pair's_order": {"agree": 3, "disagree": 1, "too_close_to_tell": 2}, "mean_difference": 0.265, "mean_absolute_difference_as_percent_of_the_mean_size": 22.5, "mean_absolute_difference_in_changes_between_members_as_percent_of_their_mean_size": 39.3}, "optB88-vdW against r²SCAN+rVV10": {"on_each_member's_sign": {"agree": 4, "disagree": 0}, "on_each_pair's_order": {"agree": 3, "disagree": 1, "too_close_to_tell": 2}, "mean_difference": -0.11, "mean_absolute_difference_as_percent_of_the_mean_size": 11.9, "mean_absolute_difference_in_changes_between_members_as_percent_of_their_mean_size": 43.5}}}, {"quantity": "the energy of the fastest reaction's top on the layer with one molecule missing, from the reactants, in eV", "methods_and_checks": ["Plane-wave PAW DFT on slabs in the DFT code. Learned potentials proposed the structures, r²SCAN+rVV10 converged them, and any other method is a single point on those. Energies have no zero-point terms. Each member has the fastest of its searched reactions, by transition-state theory at 250 °C and 10 Pa, so the sort can change along the series. A product can fall back until its by-product leaves, or until a further step uses it up, which is assumed to take a second. An H atom that splits off an arriving molecule on a metal is assumed not to return. The layer is one packing in a small periodic cell, on an ideal slab, and a missing molecule repeats in every cell. A real layer has a range of gaps, and boundaries and dirt, and can spread aside to make room. A co-reactant can also change it, as by hydrolysing a silane's remaining ligands. So these numbers don't say whether a real film grows. No barrier in a layer has been checked against a measurement. Forty cases on layers were searched again, from another seed and with twice the effort. In r²SCAN+rVV10, 76 bound states moved by 0.06 eV on average (5% of the binding), and three were lower by 0.2 to 0.9 eV. 126 reactions' tops moved by 0.15 eV (13% of their mean distance from the gas's level): 12 were lower by 0.2 to 1.3 eV, and 14 higher by 0.2 to 1.0. So the fastest rate at 250 °C moved over a hundredfold on 17 of 75 faces. Both searches share their potentials and their rules for sites, and can miss the same path. These are calculated steps on ideal slabs, and no forecast of whether or where a film grows, even where the methods agree. A rule that we built on such steps called 22 of 50 published cases of selective deposition rightly (44%), where always saying “no selectivity” gets 25."], "members": [{"member": "amorphous Si₃N₄ with 4.3 NH₂ and 4.3 NH per nm²", "note": "N–H* + Ru(EtCp)₂ → N–Ru(EtCp)* + EtCpH.", "r²SCAN+rVV10": 1.43, "rev-vdW-DF2": 1.47, "optB88-vdW": 1.03, "HSE06-D3(BJ)": 1.56}, {"member": "bare Cu(111)", "note": "Ru(EtCp)₂ → C₁₄H₁₇Ru* + H*, by C–H scission. Somewhere on its path inhibitors have moved across the face, with no barrier calculated for that.", "r²SCAN+rVV10": 0.29, "rev-vdW-DF2": 0.73, "optB88-vdW": 0.42}, {"member": "bare Ru(0001)", "note": "Ru(EtCp)₂ → C₁₄H₁₇Ru* + H*, by C–H scission.", "r²SCAN+rVV10": -1.36, "rev-vdW-DF2": -0.93, "optB88-vdW": -1.05}, {"member": "bare TiN(100)", "note": "The clean face's reaction Ru(EtCp)₂ → Ru(EtCp)* + EtCp* wasn't searched here. The clean face's reaction Ru(EtCp)₂ → C₁₄H₁₇Ru* + H*, by C–H scission, with the H going to the face's N wasn't searched here. The products of scission of one of its C–H bonds on the face's metal atoms didn't keep their bonds as DFT relaxed them. The products of an attack at the F that anchors the inhibitor, with a ligand going to the face's Ti didn't keep their bonds as DFT relaxed them."}], "agreement": {"margin": 0.1, "all methods": {"on_each_member's_sign": {"agree": 3, "disagree": 0}, "on_each_pair's_order": {"agree": 3, "disagree": 0}}, "rev-vdW-DF2 against r²SCAN+rVV10": {"on_each_member's_sign": {"agree": 3, "disagree": 0}, "on_each_pair's_order": {"agree": 3, "disagree": 0}, "mean_difference": 0.303, "mean_absolute_difference_as_percent_of_the_mean_size": 29.5, "mean_absolute_difference_in_changes_between_members_as_percent_of_their_mean_size": 14.3}, "optB88-vdW against r²SCAN+rVV10": {"on_each_member's_sign": {"agree": 3, "disagree": 0}, "on_each_pair's_order": {"agree": 3, "disagree": 0}, "mean_difference": 0.0133, "mean_absolute_difference_as_percent_of_the_mean_size": 27.3, "mean_absolute_difference_in_changes_between_members_as_percent_of_their_mean_size": 25.4}}}]}